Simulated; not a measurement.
{"property": "structure and energy of a dislocation's core", "host": "GaSb", "host_structure": "zinc-blende", "dislocation": "perfect 60° dislocation", "burgers_vector": "1/2⟨110⟩, 4.34 Å long", "line": "⟨110⟩", "glide_plane": "{111}", "form": "first core: another bonding, which relaxed from the start 'shuffle set, reconstructed', split or spread over 8 Å; second core: shuffle set, reconstructed, split or spread over 7 Å", "series": "The perfect 60° dislocation by host and by form, and the dislocations of GaSb.", "cell": "A periodic cell of 288 atoms, 8.7 Å long along the line, has two straight dislocations of opposite sign. Each lies 19 Å from the nearest other, and the cell was strained to cancel its mean stress, except along the line. They were begun undissociated, and the cell is too small for widely split partials. The two cores are chemically unlike, and can carry opposite charges, which shifts each one's electrostatic potential.", "method": "Plane-wave PAW DFT, at 0 K, with no vibrations or spin–orbit coupling. Every run has a cutoff of 330 eV (the middle of its fade, and below the program's default for many elements), with the DFT code's larger frozen core for Sb, and Gaussian smearing of 0.01 eV. r²SCAN relaxed the structures, at its own lattice. The values in HSE06 and a dielectric-dependent r²SCAN hybrid (6.4% exact exchange, which is 1/ε∞ in r²SCAN) are single points on those. Each supercell's energy follows the DFT code's search for lower electronic states, magnetic ones included. Forces are under 0.005 eV/Å on a 1×1×2 k-mesh that is shifted by a quarter step. The final energies and bands are on Γ-centred meshes, of 1×1×6 in r²SCAN, and 1×1×4 in HSE06 and the dielectric-dependent r²SCAN hybrid.", "search": "Classical potentials, fitted to other crystals of this sort or to this one, relaxed 9527 starts from elasticity, some after heating. DFT relaxed 4 of their low or well-known forms. The learned potential PET-MAD then relaxed 320 random leaps from the lowest, and DFT relaxed 3 of its other forms. Only neutral, stoichiometric cells of this period were tried.", "definition": "Energies are for each Å of one dislocation, as the mean of the two. The excess is over the same atoms in the perfect crystal, and depends on this cell. The core's energy is that less the array's anisotropic elastic energy, such that a lone dipole of width d along x has 2 E_core + 2 K ln(d/b). So it depends on the choice of b as the core's radius. The excess volume is the cell's over the crystal's for the same atoms, at the crystal's length along the line. Forms are compared by the core's energy, with r²SCAN's elastic energies in every method.", "known_errors": "This kind of calculation missed its check against measurements. Only 4 of 11 HSE06 level depths were within a factor of 1.5 (median error 61%), and those of partials in CdTe, ZnSe and GaN, which charge each other in these cells, were 680–850% too deep. r²SCAN matched 9 of 11 imaged forms, no better than guessing, missing AlN's edge and GaN's mixed core. Two spacings in CdTe were 1% and 11% too wide. Energies and bond lengths are unchecked. For the lowest forms of 12 partials and Lomer dislocations, a cell with 1.8 times the atoms changed the core's energy by 0.005 eV/Å (2%) on average, and the array's HSE06 gap by 0.05 eV (5%). Split and metallic cores can change several times as much. In 19 random cases, twice as many leaps from another seed found a lower form twice, by up to 0.015 eV/Å (4%), and once missed the first search's, by 0.07 eV/Å (12%). In 58 tests of r²SCAN, PBEsol and RPBE on small cells, these settings gave forces within 0.5% of those at 600 eV with the default cores.", "doubts": ["Some of these results are doubtful; see the notes after them."], "excess_energy_eV_per_ang": {"r²SCAN": 0.855, "HSE06": 0.883, "dielectric-dependent r²SCAN hybrid": 0.89}, "agreement": "They span 0.035 eV/Å, or 4% of their mean size.", "in_r²SCAN": {"core_energy_eV_per_ang": 0.292, "elastic_energy_eV_per_ang": 0.563, "prefactor_K_eV_per_ang": 0.396, "excess_volume_ang3_per_ang": 1.0, "crystal": {"lattice_ang": {"a": 6.134}, "stiffness_GPa": {"C11": 87, "C12": 37, "C44": 44}}}, "forms": {"energy_over_r²SCAN's_lowest_form_eV_per_ang": {"glide set, with a 5/7 ring and a single period (rings as seen along the line)": {"r²SCAN": 0.0, "HSE06": 0.0, "dielectric-dependent r²SCAN hybrid": 0.0}, "Ga core: glide set, with a 5/7 ring and a single period; Sb core: glide set, with a 5/7 ring and its core atoms paired along the line (rings as seen along the line)": {"r²SCAN": 0.02, "HSE06": 0.021, "dielectric-dependent r²SCAN hybrid": 0.023}, "first core: another bonding, which relaxed from the start 'shuffle set, reconstructed', split or spread over 8 Å; second core: shuffle set, reconstructed, split or spread over 7 Å": {"r²SCAN": 0.088, "HSE06": 0.105, "dielectric-dependent r²SCAN hybrid": 0.1}}, "agreement": "No method puts another form more than 0.005 eV/Å below r²SCAN's lowest.", "starts_that_gave_no_form_of_their_own": {"shuffle set, with a fivefold column": "The two dislocations glided towards each other."}}, "Kohn_Sham_levels": {"about": "In eV above the perfect crystal's valence edge, as the potential at the atoms farthest from the cores places it, and at the mesh's k-points. Each lowest_empty_level includes any fall that r²SCAN finds on a mesh with 3×3 points across the line, which catches valleys away from Γ. They include the shifts from the array's strain. Where has_gap is false, bands overlap or are partly filled. bands has up to four filled and four empty ones that reach into the gap (in a magnetic cell each is one spin's), each as its lowest and highest level, its filling, and at its end nearest mid-gap its shares within 2.3 bonds of the first core and the second core (where an even spread gives 0.11).", "r²SCAN": {"crystal's_gap": 0.42, "highest_filled_level": 0.2, "lowest_empty_level": 0.16, "has_gap": false}, "HSE06": {"crystal's_gap": 0.78, "highest_filled_level": 0.28, "lowest_empty_level": 0.29, "has_gap": false, "sum_of_the_moments'_sizes_muB": 0.88, "bands": [[0.02, 0.12, 1.0, 0.27, 0.05], [0.02, 0.22, 1.0, 0.01, 0.74], [0.12, 0.21, 1.0, 0.38, 0.04], [0.12, 0.37, 0.49, 0.69, 0.03], [0.26, 0.5, 0.51, 0.02, 0.69], [0.33, 0.64, 0.0, 0.51, 0.04], [0.51, 0.75, 0.0, 0.02, 0.69], [0.64, 0.85, 0.0, 0.02, 0.7]]}, "dielectric-dependent r²SCAN hybrid": {"crystal's_gap": 0.7, "highest_filled_level": 0.23, "lowest_empty_level": 0.33, "has_gap": false, "sum_of_the_moments'_sizes_muB": 0.85}}, "structure_in_r²SCAN": {"about": "z is along the line, and y normal to {111}. The atoms nearest to a core are given as element, x, y and z in Å from its middle, and Löwdin charge in e (less the cell's mean). Atoms count as bonded within 1.2 times the crystal's bond, and like ones that share no unlike neighbour within 1.22 times their covalent radii's sum and 1.4 bonds (1.5 if both lack a neighbour).", "cell_ang": [[20.41, -21.24, -1.16], [24.77, 21.24, 0.48], [0.0, 0.0, 8.67]], "first core": {"period_ang": 4.34, "in_8.67_ang_of_line": {"rings_of_3_4_5_or_7_atoms": {"5": 8, "7": 4}, "atoms_without_their_four_usual_neighbours": {"Ga bonded to 1 Ga and 3 Sb": 4, "Sb bonded to 3 Ga": 2, "Sb bonded to 3 Ga and 1 Sb": 4}}, "shortest_and_longest_bonds_ang": {"Ga–Sb": [2.6, 2.8], "Sb–Sb": [2.8, 2.8], "Ga–Ga": [2.49, 2.49]}, "least_and_greatest_bond_angle_deg": [87, 154], "least_and_greatest_Voronoi_volume_percent_over_the_crystal's": [-8.1, 12.3], "electron's_potential_energy_around_it_over_the_far_atoms'_eV": 0.16, "atoms": ["Ga -0.41 0.27 4.98 -0.20", "Ga -0.42 0.28 0.64 -0.20", "Sb -0.01 -1.36 7.18 0.19", "Sb -0.01 -1.36 2.84 0.19", "Ga 1.76 1.38 1.15 -0.20", "Ga 1.76 1.39 5.49 -0.20", "Sb 3.06 0.52 7.65 0.22", "Sb 3.06 0.52 3.31 0.22", "Sb -3.11 0.20 4.83 0.24", "Sb -3.11 0.20 0.49 0.24", "Ga 2.52 -2.05 7.50 -0.23", "Ga 2.52 -2.05 3.16 -0.23", "Sb -1.32 3.45 3.90 0.09", "Sb -1.32 3.45 8.23 0.09", "Sb -1.94 -3.38 7.16 0.19", "Sb -1.94 -3.38 2.82 0.19", "Ga -3.22 -2.46 4.96 -0.23", "Ga -3.22 -2.46 0.62 -0.23", "Sb 2.18 3.94 1.49 0.22", "Sb 2.18 3.95 5.83 0.22", "Ga -4.44 1.07 6.93 -0.21", "Ga -4.44 1.07 2.59 -0.21", "Sb 3.42 -3.26 0.99 0.21", "Sb 3.42 -3.26 5.33 0.21", "Ga 0.93 4.73 3.69 -0.23", "Ga 0.93 4.74 8.03 -0.23"]}, "second core": {"period_ang": 4.34, "in_8.67_ang_of_line": {"rings_of_3_4_5_or_7_atoms": {"5": 10, "7": 4}, "atoms_without_their_four_usual_neighbours": {"Ga bonded to 1 Ga and 3 Sb": 4, "Sb bonded to 3 Ga and 1 Sb": 2, "Sb bonded to 4 Ga and 1 Sb": 2}}, "shortest_and_longest_bonds_ang": {"Ga–Sb": [2.58, 2.96], "Sb–Sb": [2.96, 2.96], "Ga–Ga": [2.48, 2.48]}, "least_and_greatest_bond_angle_deg": [78, 162], "least_and_greatest_Voronoi_volume_percent_over_the_crystal's": [-6.8, 12.0], "electron's_potential_energy_around_it_over_the_far_atoms'_eV": -0.04, "atoms": ["Ga 0.31 0.86 1.61 -0.14", "Ga 0.31 0.86 5.95 -0.14", "Sb 0.74 -0.93 8.27 0.18", "Sb 0.74 -0.93 3.93 0.18", "Sb -1.98 -1.68 3.08 0.23", "Sb -1.99 -1.68 7.42 0.23", "Sb -2.24 1.78 5.47 0.18", "Sb -2.24 1.78 1.13 0.18", "Ga -3.08 -0.67 5.25 -0.24", "Ga -3.08 -0.67 0.92 -0.24", "Ga 1.85 2.79 1.71 -0.22", "Ga 1.85 2.79 6.05 -0.22", "Ga 3.47 -0.41 8.24 -0.21", "Ga 3.47 -0.41 3.90 -0.21", "Ga 1.27 -3.67 4.54 -0.21", "Ga 1.27 -3.67 0.21 -0.21", "Sb 3.28 2.23 3.88 0.24", "Sb 3.29 2.23 8.22 0.24", "Ga -3.27 2.91 7.63 -0.20", "Ga -3.28 2.91 3.29 -0.20", "Ga -2.24 -4.25 7.13 -0.25", "Ga -2.24 -4.25 2.79 -0.25", "Sb 4.70 -1.34 1.78 0.22", "Sb 4.70 -1.34 6.12 0.22"]}}, "notes_on_the_results": {"doubts": ["In r²SCAN this cell has little or no gap, so its energy and structure may depend on the few k-points along the line, and a hybrid's gap or moments there can be false.", "A core is split or spread over 8 Å, so its parts lie nearer to the other dislocation than its middle does, and its energy depends on this cell more than a compact one's.", "The DFT code warned of uneven_filling in the dielectric-dependent r²SCAN hybrid."]}, "run_times": ["r²SCAN relaxations of a clean dipole's atoms and cell, in the DFT code, 4 runs (288 atoms): 53 to 95 s each on one H200.", "r²SCAN band edges of a clean dipole, in the DFT code, 2 runs (288 atoms): 104 to 163 s each on 16 vCPUs (AMD EPYC).", "r²SCAN band edges of a clean dipole, in the DFT code (288 atoms): 53 s on one H100.", "r²SCAN single point of a clean dipole, with a search for lower electronic states, in the DFT code (288 atoms): 35 s on one H200.", "HSE06 single point of a clean dipole, with a search for lower electronic states, in the DFT code (288 atoms): 81 s on one H200.", "dielectric-dependent r²SCAN hybrid single point of a clean dipole, with a search for lower electronic states, in the DFT code (288 atoms): 82 s on one H200.", "a search for other forms of the cores, with the learned potential PET-MAD, 2 runs (288 atoms): 389 to 537 s each on 16 vCPUs (AMD EPYC, Intel Xeon).", "r²SCAN single point of the perfect supercell, with a search for lower electronic states, in the DFT code (288 atoms): 39 s on one H100.", "HSE06 single point of the perfect supercell, with a search for lower electronic states, in the DFT code (288 atoms): 43 s on one H200.", "dielectric-dependent r²SCAN hybrid single point of the perfect supercell, with a search for lower electronic states, in the DFT code (288 atoms): 51 s on one H200.", "r²SCAN relaxations of a clean dipole's atoms and cell, in the DFT code, 2 runs (288 atoms): 56 to 65 s each on one H100."]}